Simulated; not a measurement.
{"property": "energy of a planar fault", "host": "SiC", "host_structure": "zinc-blende", "fault": "antiphase boundary on (1 1 2)", "series": ["The antiphase boundary on (1 1 2) in zinc-blende crystals", "Planar faults in zinc-blende SiC"], "definition": "The energy is the excess over the perfect crystal, for each unit of the fault's area. The two elements change places across the boundary, so that as built like atoms bond, as many of each. The cell's two boundaries aren't equivalent, and the energy is their mean. As it relaxed, its two sides moved 0.3 Å sideways from the ideal structure's.", "method": "r²SCAN, with plane waves and PAW, in a periodic cell of 132 atoms with no vacuum, and two boundaries in its 59 Å. The learned potential PET-MAD relaxed 4 shaken starts, and 4 in cells doubled in the plane. r²SCAN relaxed the ideal structure, the potential's lowest and a shake of the best, with the atoms and the cell's third vector free. No atom was added or removed. The plane waves faded out smoothly about a cutoff of 390 eV, with Gaussian smearing of 0.01 eV, and energies are taken to zero width. It was relaxed on 9×4×1 k-points, and its energy is on 15×6×1. The DFT code's search for lower electronic states ran on each final structure, and included magnetic ones. HSE06, PBEsol and LDA repeated it as single points on r²SCAN's structures, at 390, 390 and 390 eV. The structures were scaled by 1.000 for PBEsol and 0.994 for LDA, which brings the pure host to that functional's own volume. HSE06 took the coarser mesh, and its energies add r²SCAN's change from that to the finer one. There is no spin–orbit coupling, and no vibration or temperature. Neighbours are listed out to 2.30 Å, or to 1.22 times the nearest one's distance if that is more.", "known_errors": "Boundaries of this sort haven't been checked against measurements. Cells half as long again moved 14 faults' energies by 1.2 mJ/m² (0.5%) on average, and at most by 9 (2.5%). A search with about three times the starts changed none of 19 boundaries drawn at random.", "doubts": ["Some of these results are doubtful; see the notes after them."], "fault_energy_mJ_per_m2": {"r2SCAN": 2773, "HSE06": 2731, "PBEsol": 2460, "LDA": 2544}, "agreement": "The methods agree on the sign. They span 313, or 12% of their mean size.", "at_the_fault_r2SCAN": {"energy_for_each_cell_of_the_plane_meV": 4022.6, "area_of_that_cell_ang2": 23.24, "on_the_coarser_mesh_mJ_per_m2": 2763, "expansion_along_the_normal_ang": 0.108, "nearest_inequivalent_atoms": [{"element": "Si", "height_ang": -2.26, "neighbours_ang": "1 C at 1.884, 2 C at 1.897, 1 C at 1.953"}, {"element": "Si", "height_ang": -2.17, "neighbours_ang": "1 C at 1.883, 1 C at 1.892, 2 C at 1.906"}, {"element": "Si", "height_ang": -1.53, "neighbours_ang": "3 C at 1.880"}, {"element": "C", "height_ang": -1.51, "neighbours_ang": "1 Si at 1.860, 3 Si at 1.881"}, {"element": "Si", "height_ang": -1.28, "neighbours_ang": "1 C at 1.885, 3 C at 1.898"}, {"element": "C", "height_ang": -1.24, "neighbours_ang": "1 C at 1.625, 1 Si at 1.885, 2 Si at 1.906"}, {"element": "Si", "height_ang": -0.62, "neighbours_ang": "1 C at 1.839, 1 C at 1.869, 2 Si at 2.234"}, {"element": "Si", "height_ang": -0.61, "neighbours_ang": "2 C at 1.880, 1 C at 1.898"}, {"element": "C", "height_ang": -0.43, "neighbours_ang": "2 C at 1.803, 1 Si at 1.898, 1 Si at 1.953"}, {"element": "C", "height_ang": -0.36, "neighbours_ang": "1 C at 1.625, 1 Si at 1.869, 2 Si at 1.899"}]}, "starts_on_the_coarser_mesh_r2SCAN": [{"start": "the ideal structure", "atoms": 132, "energy_mJ_per_m2": 2763, "sideways_move_from_the_ideal_ang": 0.34, "ended": "as the one given"}, {"start": "the potential's lowest", "atoms": 132, "energy_mJ_per_m2": 2763, "sideways_move_from_the_ideal_ang": 0.34}, {"start": "a shake of the best", "atoms": 132, "energy_mJ_per_m2": 2763, "sideways_move_from_the_ideal_ang": 0.34}], "perfect_crystal_r2SCAN": {"space_group": "F-43m (216)", "unstrained_cell_to_which_the_indices_refer": {"a_ang": 4.356, "b_ang": 4.356, "c_ang": 4.356, "alpha": 90.0, "beta": 90.0, "gamma": 90.0}, "bulk_modulus_at_fixed_shape_and_sites_GPa": 227, "unstrained_gap_eV": 1.72, "atoms": [{"element": "Si", "neighbours_ang": "4 C at 1.886", "bader_charge_e": 2.89}, {"element": "C", "neighbours_ang": "4 Si at 1.886", "bader_charge_e": -2.89}]}, "structure_r2SCAN": {"space_group": "P2_1/m (11)", "cell_ang": [[3.08, 0.0, 0.0], [0.0, 7.546, 0.0], [0.0, 0.09, 58.907]], "atoms_ang": ["Si 1.540 4.835 0.266", "C 1.540 2.949 0.269", "Si 0.000 2.320 1.159", "C 0.000 0.434 1.153", "Si 1.540 -0.194 2.043", "C 1.540 5.465 2.042", "Si 0.000 4.836 2.932", "C 0.000 2.950 2.938", "Si 1.540 2.321 3.829", "C 1.540 0.435 3.820", "Si 0.000 -0.194 4.708", "C 0.000 5.465 4.708", "Si 1.540 4.837 5.597", "C 1.540 2.950 5.611", "Si 0.000 2.321 6.505", "C 0.000 0.436 6.483", "Si 1.540 -0.193 7.368", "C 1.540 5.465 7.370", "Si 0.000 4.837 8.259", "C 0.000 2.951 8.294", "Si 1.540 2.320 9.193", "C 1.540 0.437 9.141", "Si 0.000 -0.190 10.019", "C 0.000 5.466 10.026", "Si 1.540 4.834 10.913", "C 1.540 2.953 10.998", "Si 0.000 2.327 11.911", "C 0.000 0.447 11.781", "Si 1.540 -0.193 12.646", "C 1.540 5.470 12.660", "Si 0.000 4.888 13.567", "C 0.000 2.998 13.745", "C 1.540 2.615 14.600", "Si 1.540 0.725 14.778", "C 0.000 0.143 15.684", "Si 0.000 5.806 15.698", "C 1.540 5.166 16.563", "Si 1.540 3.287 16.433", "C 0.000 2.660 17.346", "Si 0.000 0.779 17.432", "C 1.540 0.147 18.318", "Si 1.540 5.803 18.326", "C 0.000 5.177 19.204", "Si 0.000 3.293 19.152", "C 1.540 2.662 20.051", "Si 1.540 0.776 20.085", "C 0.000 0.148 20.974", "Si 0.000 5.806 20.976", "C 1.540 5.177 21.861", "Si 1.540 3.292 21.840", "C 0.000 2.663 22.733", "Si 0.000 0.776 22.747", "C 1.540 0.148 23.637", "Si 1.540 5.807 23.637", "C 0.000 5.178 24.525", "Si 0.000 3.292 24.515", "C 1.540 2.663 25.406", "Si 1.540 0.777 25.412", "C 0.000 0.148 26.302", "Si 0.000 5.807 26.302", "C 1.540 5.179 27.191", "Si 1.540 3.293 27.185", "C 0.000 2.664 28.076", "Si 0.000 0.778 28.079", "C 1.540 0.149 28.969", "Si 1.540 5.808 28.968", "C 0.000 5.180 29.859", "Si 0.000 3.293 29.853", "C 1.540 2.665 30.742", "Si 1.540 0.779 30.745", "C 0.000 0.150 31.638", "Si 0.000 5.809 31.636", "C 1.540 5.180 32.527", "Si 1.540 3.294 32.516", "C 0.000 2.665 33.406", "Si 0.000 0.779 33.413", "C 1.540 0.150 34.308", "Si 1.540 5.810 34.303", "C 0.000 5.181 35.198", "Si 0.000 3.294 35.176", "C 1.540 2.666 36.062", "Si 1.540 0.780 36.082", "C 0.000 0.151 36.984", "Si 0.000 5.811 36.975", "C 1.540 5.182 37.874", "Si 1.540 3.296 37.825", "C 0.000 2.666 38.704", "Si 0.000 0.780 38.760", "C 1.540 0.150 39.673", "Si 1.540 5.816 39.652", "C 0.000 5.185 40.558", "Si 0.000 3.298 40.452", "C 1.540 2.665 41.301", "Si 1.540 0.788 41.455", "C 0.000 0.167 42.390", "Si 0.000 5.829 42.342", "C 1.540 5.215 43.269", "Si 1.540 3.366 43.002", "Si 0.000 2.337 44.250", "C 0.000 0.487 43.983", "Si 1.540 -0.126 44.910", "C 1.540 5.535 44.862", "Si 0.000 4.915 45.797", "C 0.000 3.038 45.950", "Si 1.540 2.404 46.799", "C 1.540 0.518 46.694", "Si 0.000 -0.113 47.600", "C 0.000 5.553 47.578", "Si 1.540 4.923 48.492", "C 1.540 3.037 48.548", "Si 0.000 2.407 49.427", "C 0.000 0.520 49.378", "Si 1.540 -0.108 50.276", "C 1.540 5.552 50.268", "Si 0.000 4.922 51.170", "C 0.000 3.037 51.190", "Si 1.540 2.408 52.075", "C 1.540 0.521 52.054", "Si 0.000 -0.108 52.949", "C 0.000 5.553 52.944", "Si 1.540 4.924 53.839", "C 1.540 3.037 53.846", "Si 0.000 2.408 54.736", "C 0.000 0.522 54.724", "Si 1.540 -0.106 55.616", "C 1.540 5.553 55.614", "Si 0.000 4.924 56.507", "C 0.000 3.038 56.510", "Si 1.540 2.409 57.399", "C 1.540 0.523 57.393", "Si 0.000 -0.106 58.284", "C 0.000 5.554 58.283"]}, "notes_on_the_results": {"doubts": ["The two unlike boundaries charge each other, so that in r²SCAN an electron's potential energy changes by about 0.4 eV from one to the other. So the energy depends on their spacing, and no band edges are given, as the cell's aren't a lone boundary's."]}, "run_times": ["r²SCAN relaxation of the perfect crystal, in the DFT code (2 atoms): 8 s on 8 vCPUs (AMD EPYC).", "a search of a boundary's structures on the learned potential PET-MAD (132 atoms): 141 s on 16 vCPUs (AMD EPYC).", "r²SCAN relaxation of a fault, with single points of it and of the perfect crystal, in the DFT code (132 atoms): 1,943 s on 16 vCPUs (AMD EPYC).", "HSE06 single points on r²SCAN's structures, in the DFT code (132 atoms): 1,869 s on 32 vCPUs (Intel Xeon).", "PBEsol search for the perfect crystal's volume, in the DFT code (2 atoms): 3 s on 8 vCPUs (AMD EPYC).", "PBEsol single points on r²SCAN's structures, in the DFT code, 2 runs (132 atoms): 47 to 327 s each on 16 vCPUs (AMD EPYC).", "LDA search for the perfect crystal's volume, in the DFT code (2 atoms): 4 s on 8 vCPUs (AMD EPYC).", "LDA single points on r²SCAN's structures, in the DFT code, 2 runs (132 atoms): 76 to 123 s each on 16 vCPUs (AMD EPYC, Intel Xeon).", "TASK single points on r²SCAN's structures, in the DFT code, 2 runs (132 atoms): 292 to 485 s each on 16 vCPUs (AMD EPYC)."]}